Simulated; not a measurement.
{"formula": "La2AsSe", "space_group": "I4_1/amd", "property": "orbital make-up of the electronic states", "method": {"name": "r²SCAN+rVV10, with Löwdin's projections of the states", "program": "our DFT code", "known_error": "In our tests on 61 crystals, our DFT code and VASP agreed within 0.05 eV on a centre and 1 point on a share nine times in ten, but another choice of orbitals often changes a share by 10 to 60% of itself, and typically moves a centre by 0.1 eV, or by 0.3 for an early metal's d and 0.7 for a metal's p."}, "notes": ["Our DFT code projects the states on free atoms' orbitals, made orthogonal by Löwdin's method, and our own script averages over energy, so counts and shares are approximate.", "A shell's centre is the mean energy of the middle 80% of its filled states, over all its element's atoms, and its marks are the means around their 10% and 90% points. Its count includes its share of the bonds, so a formally empty shell has one too.", "Energies are from the Fermi level, and states are counted down to −12 eV, or −17 for La 5d, As 4s, As 4p and Se 4p. A shell may have gaps between its marks, so its centre is a mean and needn't be a level. Weight in a distant band can pull a mark far out, and the centre too.", "Densities of states are of both spins, and are converged to about 5%, except beside narrow peaks and in dips. Those at the Fermi level are averaged over about 0.1 eV, so beside a steep edge they take in its tail.", "The rest of the states lies in shells that aren't named, such as most elements' outer s, or in no orbital, as between the atoms. Most metals' empty p shells aren't projected on, so their neighbours' counts and shares take in part of that weight.", "The d shell of La is wide enough to take in part of the neighbours' states, so its weight in the filled states and at the Fermi level can be too high.", "The f shell of La is empty in the free atom, so its count is mixed in from other states, and its weight in the filled states and at the Fermi level depends much on the projection.", "These states are calculated without spin–orbit coupling, which would split Se 4p."], "structure": {"origin_choice": 2, "cell": {"a": 6.121, "c": 12.278}, "sites": [["La", "8e", 0, 0.25, 0.121], ["As", "4a", 0, 0.75, 0.125], ["Se", "4b", 0, 0.25, 0.375]], "relaxed_in": "r²SCAN+rVV10", "starting_structure": "a guess, made by putting other elements into another crystal's structure, and relaxing or resizing it with learned potentials"}, "values": {"filled_shells": {"La 5d": {"electrons_per_atom": 2.0, "centre_eV": null, "lower_mark_eV": null, "upper_mark_eV": -0.4}, "La 4f": {"electrons_per_atom": 0.2, "centre_eV": -2.34, "lower_mark_eV": -4.7, "upper_mark_eV": -0.2}, "As 4s": {"electrons_per_atom": 1.5, "centre_eV": -10.58, "lower_mark_eV": -10.9, "upper_mark_eV": -10.3}, "As 4p": {"electrons_per_atom": 3.8, "centre_eV": -2.64, "lower_mark_eV": -3.5, "upper_mark_eV": -2.0}, "Se 4p": {"electrons_per_atom": 4.5, "centre_eV": -4.26, "lower_mark_eV": -4.9, "upper_mark_eV": -3.4}}, "states_at_the_fermi_level_per_eV_per_atom": 0.38, "mean_states_per_eV_per_atom_in_ranges_from_the_fermi_level": {"−1.5 to 0 eV": 0.17, "−0.3 to 0 eV": 0.34, "0 to 0.3 eV": 0.45, "0 to 1.5 eV": 0.83}, "shares_at_the_fermi_level_percent": {"La 5d": 73, "La 4f": 14, "As 4p": 5, "Se 4p": 3, "the rest": 4}, "states_at_the_fermi_level_per_eV_per_atom_of_its_element": {"La 5d": 0.56, "La 4f": 0.11, "As 4s": 0.002, "As 4p": 0.08, "Se 4p": 0.046}}, "ground_state": {"method": "r²SCAN+rVV10", "program": "our DFT code", "energy_above_hull_meV_per_atom": 0, "magnetic_order": "none"}, "notes_on_the_results": {"notes": ["Part of La 5d lies far down, among the s bands, which pull its lower mark down to −8.7 eV, and can pull its centre too, which comes out at −3.16 eV, so neither is given as a value.", "Within 1.5 eV of the Fermi level the density of states, per eV and atom and averaged over about 0.1 eV, is highest (2.24) at the upper end of that range. Unaveraged, it is under 0.002, as in a gap or a very light band, from about −1.58 to −1.33 eV."]}, "run_times": {"this_property": ["Our DFT code, r²SCAN+rVV10 single point with density of states (8 atoms, 7×7×7 k-mesh, 12×12×12 k-mesh for the density of states): 24 s on 16 vCPUs (Intel Xeon)."]}}